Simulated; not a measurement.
{"formula": "Gd10Si8O3", "space_group": "P6/mmm", "property": "magnetic ground state among collinear orders", "method": {"name": "r²SCAN", "program": "dft", "known_error": "On compounds whose moments are Gd's in our tests, it told rightly whether a magnet has a net moment or is an antiferromagnet in 74 of 88, and gave a net moment to 14 of the 68 antiferromagnets. Its competing phases and elements may have used any of our builds. Put on one zero, their energies agreed within 0.13 meV per atom in nine of ten, but about one magnetic run in fifty ended in another state."}, "notes": ["The moments are spins alone, and a site's is that within a sphere whose radius is about 0.4 of its atom's shortest bond.", "A label such as Gd1 counts that element's sites, in the structure's order.", "The polarisation is averaged over about 0.1 eV.", "r²SCAN can choose the wrong magnetic order in a metal."], "caution": "Some of these results are doubtful; see the notes after them.", "values": {"magnetic_order": "ferrimagnetic", "kind_of_order_is_decided_in_this_method": false, "net_moment_μB_per_formula_unit": 58.79, "magnetisation_T": 1.61, "site_moments_μB": {"Gd1": -7.11, "Gd2": 6.89, "Gd3": 7.07, "Si1": -0.12, "O": -0.05}, "spin_polarisation_at_fermi_level_percent": 36, "list_of_orders": [{"order": "the ground state's order (spins opposed in none of the Gd2–Gd3 pairs at 3.51 Å, all of the Gd1–Gd3 pairs at 3.86 Å, none of the Gd2–Gd2 pairs at 4.43 Å and none of the Gd3–Gd3 pairs at 5.44 Å)", "energy_meV_per_magnetic_atom": -2.6}, {"order": "parallel spins", "energy_meV_per_magnetic_atom": 0}, {"order": "spins opposed in 1/6 of the Gd2–Gd3 pairs at 3.51 Å, 5/6 of the Gd1–Gd3 pairs at 3.86 Å, none of the Gd2–Gd2 pairs at 4.43 Å and 1/3 of the Gd3–Gd3 pairs at 5.44 Å", "energy_meV_per_magnetic_atom": 2.3}, {"order": "spins opposed in half of the Gd2–Gd3 pairs at 3.51 Å, half of the Gd1–Gd3 pairs at 3.86 Å, all of the Gd2–Gd2 pairs at 4.43 Å and all of the Gd3–Gd3 pairs at 5.44 Å", "energy_meV_per_magnetic_atom": 13.7}]}, "structure": {"cell": {"a": 10.525, "c": 4.429}, "sites": [["Gd", "1a", 0, 0, 0], ["Gd", "3g", 0.5, 0, 0.5], ["Gd", "6l", 0.2119, 0.4238, 0], ["Si", "2d", "1/3", "2/3", 0.5], ["Si", "6k", 0.2233, 0, 0.5], ["O", "3f", 0.5, 0, 0]], "relaxed_in": "r²SCAN", "starting_structure": "a guess, made by putting other elements into another crystal's structure, and relaxing or resizing it with learned potentials"}, "ground_state": {"method": "r²SCAN", "program": "dft", "energy_above_hull_meV_per_atom": 86}, "notes_on_the_results": {"notes": ["By their coarse meshes of k-points, the list's energies can be several meV off.", "The magnetic order is undecided, since the lowest states are too close to rank with confidence. One of them has a net moment of 73.0 μB per formula unit, and the values are for another. Spins are parallel out to 3.83 Å, and opposed in all of the Gd1–Gd3 pairs at 3.86 Å and in none of the Gd3–Gd3 pairs at 3.86 Å. The pairs that O bridges at over 140° are Gd–O–Gd at 4.43 Å (180°) and 5.44 Å (180°), all parallel.", "This is the lowest state found from 75 collinear starts. The list's distances and energies, per Gd, are from rougher runs with fewer k-points, on the structure relaxed from parallel spins. With the two compared states relaxed and with the full k-points, this state lies 2.8 meV per Gd below parallel spins. The list leaves out further states, from +3.5 up."]}}